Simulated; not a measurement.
{"film": "amorphous In–Ga–Zn oxide (In:Ga:Zn = 2:1:3)", "defect": "one H in an oxygen vacancy", "series": "Single H atoms in oxygen vacancies in amorphous In–Ga–Zn oxide (In:Ga:Zn = 2:1:3), from site to site", "method": "Plane-wave PAW DFT in our DFT code, at the one k-point (¼, ¼, ¼) and at the film's own fixed lattice. r²SCAN found the structures, with the middle of a smooth cutoff at 330 eV in the searches and then at 540 eV. HSE06, DD-PBE0 and HISS are single points at those structures, at 510 eV. DD-PBE0 has 1/ε∞ = 0.26 of exact exchange, by the film's calculated ε∞, and HISS is a double range-separated hybrid. An even number of electrons was relaxed without spin, and then tested for a lower magnetic state in r²SCAN, but in the hybrids only at saddles with a narrow gap. \"HSE06, relaxed\" is no single point, but has each structure converged again in HSE06. At each charge DFT relaxed starting structures about the site, and for a full shell that stayed there a learned potential proposed more. The lowest form at the site was taken, which needn't be the lowest in the cell. Where hops were searched, it then settled, step by step, into any lower minimum that it reaches with its electrons kept, either over less than 0.2 eV or, if that minimum is no hop away, by a way no higher than its lowest hop. Values are for the settled form unless they say otherwise. Only forms with the H on metal were searched, and a hydroxyl beside trapped electrons may lie lower. Further electrons count as the defect's if a metal within 4.2 Å of the H has a good share of them, so their trap may be a new bond beside it. Some starts at −1 moved metals or an O by 1 to 3 Å to make room for one, and how fast such a form arises is unknown. The learned potential followed up only the first round of those starts, and only where that gave a new or lower form. A hop moves an O or H by over 1.5 Å to another site, or changes what an H is bonded to. It keeps any trapped electrons at every minimum and saddle on its way, and in r²SCAN has a barrier back of at least 0.15 eV. Its barrier is r²SCAN's highest saddle over the start, with no zero-point energy or correction for images. Where it has several, those within 0.1 eV of that one were tested too, and some lower ones, as where its prefactor is large. Its rate adds the waiting time over any of them that lengthens the wait by a quarter or more in some method. An untested one may still be the slowest. A rate is along that one way, and counts no time in any minimum but the start. A hop's end may fall further. A single hop may be undone, so these aren't the activation energies of diffusion. Climbing-image nudged elastic bands (NEBs) ran towards the likeliest neighbouring minima. A saddle was sought at each hump, and any that converged was relaxed down both sides, until saddles, or NEBs with no hump, joined the two ends, or a few rounds had run. The lowest hops found are given, with each sort of end in turn. Rates are from harmonic transition-state theory with quantum modes and no thermal expansion, times Skodje and Truhlar's tunnelling factor for a parabolic barrier. A prefactor is one saddle's rate divided by exp(−barrier/kT), so it includes the zero-point energy, which the barrier leaves out. Every method's rate has r²SCAN's prefactor, in which any other mode within 15 cm⁻¹ of zero counts as 15. The modes are the whole cell's, at the lower cutoff. Structures and charges are r²SCAN's. In, Ga and Zn count as bonded to O within 2.65, 2.35 and 2.5 Å, and to H within 2.45, 2.2 and 2.25. A bond to O is broken or made if it passes that by 0.15 Å on both sides. Coordinates are in Å from the O, the vacant site, the H or the middle of two H.", "film's_making": "The film is modelled by 7 cubic, periodic and stoichiometric cells of 162 atoms, with no surface and no hydrogen of their own. A learned potential cooled each from a melt, at 10 K/ps from 1,900 to 700 K, at no pressure. 3 more of this film's cells were dropped for beginning to crystallise. r²SCAN relaxed the cells to zero pressure, though a cube keeps a shear stress of about 1 GPa, and aged them: it put a vacancy (neutral, and +2) or a proton at each O, or a hydride beside each metal atom, relaxed, undid that and relaxed again, and kept any form that was over 0.04 eV lower with no O–O or metal–metal bond. A wider search can still find lower ones. A sputtered or ALD film isn't made so, and its structure may differ.", "known_errors": "At 34 sites r²SCAN's search was repeated with twice the effort and another seed. Of their 50 lowest barriers, 37 stayed within 0.05 eV. The rest moved by a median of 24%, and three several-fold, mostly as the defect began in another form. At the full cutoff and with opposite finite differences, 12 hops' r²SCAN prefactors moved by 0.08 of a decade (root mean square; 20%), but the harmonic approximation itself wasn't tested. Converged again in cells eight times as large, in r²SCAN at the lower cutoff, 61 barriers moved by 0.10 eV (root mean square; 12% of their mean), and most where the defect rearranges the film widely. Nine more had saddles whose filled level lay over r²SCAN's conduction edge or within 0.3 eV of it, and at least four of those ionised. Even with their electrons kept at the defect, the nine fell by 25% on average (17% in HSE06 at those structures), and two by over 75%. At the same structures, 31 r²SCAN barriers differed in VASP by 0.05 eV (root mean square; 6%). Against the RPA at the same structures, 36 barriers of defects with H were on average 12% lower in r²SCAN, and 7 to 8% in HSE06 and DD-PBE0, while HISS's scattered by 12%. For 24 of bare vacancies, the root mean square difference was 5% in HSE06 and DD-PBE0, 10% in r²SCAN and 14% in HISS.", "lab_check": "We found no measured barrier or rate that is known to be this defect's, so these values are unchecked. Models of films' anneals and transistors' drift that were built on like calculations have missed their tests against measurements.", "cell": {"atoms": "In24 Ga12 Zn36 O90", "side_Å": 12.69, "film's_density_g/cm³": 6.06}, "site": "cell 3, site 135 (In4), an O that was chosen at random, apart from its cell's others", "charges": [{"charge": "+1", "start": {"vacant_O_site_in_the_perfect_film": {"its_metals_(and_how_many_O_each_has)": "In at 2.15 Å (6 O), In at 2.18 Å (6 O), In at 2.22 Å (6 O), In at 2.28 Å (5 O)", "Bader_charge_e": -1.3, "electron's_potential_energy_over_the_mean_at_O_eV": 0.36}, "hydrogen_is": "H on metal", "hydrogen": [{"nearest_O_Å": 2.523, "its_metals": "In at 1.97 Å (5 O), In at 2.04 Å (5 O)", "Bader_charge_e": -0.5}]}, "search": "36 relaxations at neighbouring places, 11 NEBs and 16 saddles", "ionising": "It can give electrons to the conduction band, as it becomes a hydroxyl. In r²SCAN the lowest such way found has its top 1.34 eV over the start. That is only an upper bound, and has no rate, since the band lies well over its true edge at this k-point.", "hops": "None with a converged saddle and its electrons trapped all the way was found within about 3 eV, which doesn't show that there is none."}], "note_on_the_runs": "A run of rough relaxations has up to four, with the time of all and the steps of the longest.", "run_times": ["rough r²SCAN relaxations of a search, in our DFT code, 9 runs (162 atoms): 335 to 784 s each on 4 vCPUs (AMD EPYC, Intel Xeon).", "rough r²SCAN bands, with their saddles and descents, in our DFT code, 10 runs (162 atoms): 377 to 5,768 s each on 8 vCPUs (AMD EPYC, Intel Xeon).", "rough r²SCAN bands, with their saddles and descents, in our DFT code (162 atoms): 469 s on 4 vCPUs (AMD EPYC).", "r²SCAN saddle search and single point, in our DFT code (162 atoms): 316 s on 8 vCPUs (Intel Xeon)."]}